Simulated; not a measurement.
{"formula": "Mg2RhAu5", "space_group": "Pbam", "property": "orbital make-up of the electronic states", "method": {"name": "r²SCAN, with Löwdin's projections of the states", "program": "our DFT code", "known_error": "In our tests on 61 crystals, our DFT code and VASP agreed within 0.05 eV on a centre and 1 point on a share nine times in ten, but another choice of orbitals often changes a share by 10 to 60% of itself, and typically moves a centre by 0.1 eV, or by 0.3 for an early metal's d and 0.7 for a metal's p."}, "notes": ["Our DFT code projects the states on free atoms' orbitals, made orthogonal by Löwdin's method, and our own script averages over energy, so counts and shares are approximate.", "A shell's centre is the mean energy of the middle 80% of its filled states, over all its element's atoms, and its marks are the means around their 10% and 90% points. Its count includes its share of the bonds, so a formally empty shell has one too.", "Energies are from the Fermi level, and states are counted down to −12 eV. A shell may have gaps between its marks, so its centre is a mean and needn't be a level. Weight in a distant band can pull a mark far out, and the centre too.", "Densities of states are of both spins, and are converged to about 5%, except beside narrow peaks and in dips. Those at the Fermi level are averaged over about 0.1 eV, so beside a steep edge they take in its tail.", "These states are calculated without spin–orbit coupling, which would split Au 5d."], "caution": "Some of these results are doubtful; see the notes after them.", "values": {"filled_shells": {"Rh 4d": {"electrons_per_atom": 8.8, "centre_eV": -1.82, "lower_mark_eV": -4.8, "upper_mark_eV": -0.8}, "Au 5d": {"electrons_per_atom": 9.7, "centre_eV": -4.93, "lower_mark_eV": -6.6, "upper_mark_eV": -3.0}}, "states_at_the_fermi_level_per_eV_per_atom": 0.21, "mean_states_per_eV_per_atom_in_ranges_from_the_fermi_level": {"−1.5 to 0 eV": 0.54, "−0.3 to 0 eV": 0.18, "0 to 0.3 eV": 0.27, "0 to 1.5 eV": 0.31}, "shares_at_the_fermi_level_percent": {"Rh 4d": 21, "Au 5d": 17, "the rest": 63}, "states_at_the_fermi_level_per_eV_per_atom_of_its_element": {"Rh 4d": 0.35, "Au 5d": 0.057}}, "structure": {"cell": {"a": 5.763, "b": 11.462, "c": 4.007}, "sites": [["Mg", "4g", 0.2365, 0.1186, 0], ["Rh", "2b", 0, 0, 0.5], ["Au", "2d", 0, 0.5, 0.5], ["Au", "4g", 0.2488, 0.8765, 0], ["Au", "4h", -0.0042, 0.2484, 0.5]], "relaxed_in": "r²SCAN", "starting_structure": "a guess, made by putting other elements into another crystal's structure, and relaxing or resizing it with learned potentials"}, "ground_state": {"method": "r²SCAN", "program": "our DFT code", "energy_above_hull_meV_per_atom": 0, "magnetic_order": "none"}, "notes_on_the_results": {"notes": ["Within 1.5 eV of the Fermi level the density of states, per eV and atom and averaged over about 0.1 eV, is highest (0.89) at −1.30 eV. It stays above half of that from −2.43 to −0.63 eV, which reaches beyond those 1.5 eV. Within 1.5 eV of the Fermi level it is lowest (0.17) at −0.20 eV.", "The rest of the states lies in shells that aren't named, such as most elements' outer s, or in no orbital, as between the atoms. At the Fermi level it is so large that the named shells are a poor description. Most metals' empty p shells aren't projected on, so their neighbours' counts and shares take in part of that weight."]}, "run_times": {"this_property": ["Our DFT code, r²SCAN single point with density of states (16 atoms, 162 k-points, 1,152-point k-mesh for the density of states): 53 s on 16 vCPUs (AMD EPYC)."]}}